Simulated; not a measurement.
{"series": "Adsorption of single atoms on 4H-SiC(0001), with one OH on each top Si atom", "what_changes": "the element", "about": "These values are gathered from the members' own records, and the series may have further members that aren't given here. A pair of members is compared in the methods that have both. The methods disagree on it if two put it in opposite orders, each by more than any stated margin, and it's otherwise too close to tell if one is within that margin. Signs are counted likewise. A percentage is null where the mean size is within the margin. Agreement between methods doesn't show that they're right.", "quantities": [{"quantity": "adsorption energy, in eV", "methods_and_checks": ["Plane-wave PAW DFT, with one adsorbate in a periodic slab's cell. A learned potential proposed the poses, r²SCAN+rVV10 relaxed the best, and the other functionals took its lowest structure, which they relaxed again on metals and left as it was elsewhere, so another form may be lower in them. Each value is for the lowest structure found in which the adsorbate stays whole, counted from the clean slab and the free adsorbate, and is negative for binding. A member that reacted in every start, or in effect in its lowest structure, is missing. Reactions weren't searched for and no barrier was calculated, so a member with no remark on a lower product may be only metastable too. Members can also differ in their cell, as each one's coverage shows, and unlike surfaces in their slab's thickness and in how fully they're ended."], "members": [{"member": "H", "note": "1.0 per nm²; no bond to the surface; its class is unchecked against measurements", "r²SCAN+rVV10": -0.06, "rev-vdW-DF2": -0.06, "RPBE-D3": -0.04, "HSE06-D3": -0.02, "ωB97M-V": 0.03}, {"member": "N", "note": "1.0 per nm²; no bond to the surface; the search also met a lower product of a reaction, at -1.42 eV in r²SCAN+rVV10; its class is unchecked against measurements", "r²SCAN+rVV10": -0.08, "rev-vdW-DF2": -0.08, "RPBE-D3": -0.07, "HSE06-D3": -0.06, "ωB97M-V": -0.07}, {"member": "O", "note": "1.0 per nm²; O bonded to the surface's O at 1.47 Å, hydrogen-bonded; the search also met a lower product of a reaction, at -1.50 eV in r²SCAN+rVV10; its class is unchecked against measurements", "r²SCAN+rVV10": -0.46, "rev-vdW-DF2": -0.91, "RPBE-D3": -0.51, "HSE06-D3": -0.31, "ωB97M-V": -0.32}, {"member": "F", "note": "1.0 per nm²; hydrogen-bonded; on a denser k-mesh than usual; this state may have a partly filled band, so its energy may depend more than usual on the coverage; its class is unchecked against measurements; its own record has a doubt", "r²SCAN+rVV10": -1.81, "rev-vdW-DF2": -2.22, "RPBE-D3": -1.79}, {"member": "Cl", "note": "1.0 per nm²; hydrogen-bonded; on a denser k-mesh than usual; this state may have a partly filled band, so its energy may depend more than usual on the coverage; its class is unchecked against measurements; its own record has a doubt", "r²SCAN+rVV10": -0.39, "rev-vdW-DF2": -0.57, "RPBE-D3": -0.33}], "agreement": {"margin": 0.05, "all methods": {"on_each_member's_sign": {"agree": 4, "disagree": 0, "too_close_to_tell": 1}, "on_each_pair's_order": {"agree": 9, "disagree": 0, "too_close_to_tell": 1}}, "rev-vdW-DF2 against r²SCAN+rVV10": {"on_each_member's_sign": {"agree": 5, "disagree": 0}, "on_each_pair's_order": {"agree": 9, "disagree": 0, "too_close_to_tell": 1}, "mean_difference": -0.208, "mean_absolute_difference_as_percent_of_the_mean_size": 37.1, "mean_absolute_difference_in_changes_between_members_as_percent_of_their_mean_size": 33.8}, "RPBE-D3 against r²SCAN+rVV10": {"on_each_member's_sign": {"agree": 4, "disagree": 0, "too_close_to_tell": 1}, "on_each_pair's_order": {"agree": 9, "disagree": 0, "too_close_to_tell": 1}, "mean_difference": 0.012, "mean_absolute_difference_as_percent_of_the_mean_size": 5.7, "mean_absolute_difference_in_changes_between_members_as_percent_of_their_mean_size": 5.9}, "HSE06-D3 against r²SCAN+rVV10": {"on_each_member's_sign": {"agree": 2, "disagree": 0, "too_close_to_tell": 1}, "on_each_pair's_order": {"agree": 2, "disagree": 0, "too_close_to_tell": 1}, "mean_difference": 0.07, "mean_absolute_difference_as_percent_of_the_mean_size": 35.0, "mean_absolute_difference_in_changes_between_members_as_percent_of_their_mean_size": 32.5}, "ωB97M-V against r²SCAN+rVV10": {"on_each_member's_sign": {"agree": 2, "disagree": 0, "too_close_to_tell": 1}, "on_each_pair's_order": {"agree": 2, "disagree": 0, "too_close_to_tell": 1}, "mean_difference": 0.08, "mean_absolute_difference_as_percent_of_the_mean_size": 40.0, "mean_absolute_difference_in_changes_between_members_as_percent_of_their_mean_size": 32.5}}}]}